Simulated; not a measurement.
{"subject": "A substitution in water: the Si–O bond of Si(CH₃)(OH)₂–OH, attacked in water by OH⁻, with 3 further water molecules", "context": "The cluster is a free molecule that stands for one site of a low-k organosilicate, with no lattice to hold it. The etchant is met in TMAH, KOH and ammonia baths. Clusters and etchants are crossed systematically, so this needn't be a workable etch, and one step's rate isn't a film's etch rate.", "cluster_smiles": "C[Si:1](O)(O)[OH:2]", "etchant_smiles": "[OH-:3]", "numbered_atoms": "1 is the centre, 2 leaves it, and 3 or an atom like it attacks. Protons on N, O, S and halogens are free to move, so the names are of the starting forms.", "total_charge": -1, "method": {"search": "A learned potential (OrbMol-v2), with a correction for the solvent that we fitted to DFT, searched at random for the complexes, intermediates and saddles, with protons passing directly or by way of the other molecules. It kept only paths on which the named etchant breaks the named bond, though a water may bind the centre too, and which leave the cluster's other bonds whole. So an attack by another of the molecules, on another bond or on a capping group may be faster. Most of that search ran on a quicker network that we taught to copy the potential, which then refined the lowest. All structures are closed shells, so no path by way of radicals, or of the solid's own electrons and holes, was searched.", "structures_and_vibrations": "B3LYP-D4 in PySCF, in a C-PCM continuum of water with SMD's radii (but at least 2 Å for metals), then converged the lowest candidates, followed each saddle downhill to both its ends by relaxations in short steps, and gave the vibrations, by differences of its forces. Its basis is def2-SVP on H to F, and def2-TZVP on heavier atoms without the main groups' f functions, with diffuse functions on N, chalcogens and halogens. Every structure, vibration and energy here is from DFT or beyond. ", "energies": "Final energies are single points by PySCF, in the def2-TZVPD basis with density fitting, in SMD's continuum of water at 25 °C, with SMD18's radii for Br and I and at least 2 Å for each metal. Elements past Kr have def2's scalar-relativistic core potentials, and there is no other relativity, no spin–orbit coupling and no counterpoise correction. The second continuum is C-PCM, with 1.2 times the van der Waals radii (1.32 Å for H, and at least 2.4 Å for metals) and no surface tensions. The values in a vacuum are on the same structures. There most ions with two or more negative charges don't bind their last electrons, which only the basis holds in. CCSD(T) is a composite estimate of its basis limit in a vacuum, with ωB97M-V's solvation energy added: Hartree–Fock in quadruple zeta, MP2's correlation extrapolated from triple and quadruple zeta (both by PySCF), and Psi4's DLPNO-CCSD(T) less its local MP2 in triple zeta, with its normal cut-offs, but for a tight one on pairs and looser ones on triples. The bases are jun-cc-pV(n+d)Z for H, B to F and Al to Cl, cc-pwCVnZ for the d block, and aug-cc-pwCVnZ less its highest diffuse shell for the heavier p block, with core potentials from Cu on. The d block's outer cores and the heavier p block's d shells are correlated, and other cores are frozen. On 14 small reactions of ours, the local approximation was 0.014 eV (0.6% of their mean size) from canonical CCSD(T) on average, and at most 0.04 eV (3%), and bound every complex a little too weakly.", "charges_and_bond_orders": "Charges, Wiberg's bond orders (both in intrinsic atomic orbitals) and frontier levels are ωB97M-V's in SMD. Atoms are numbered by their lines in that point's own structure, and angles are in degrees.", "free_energies": "A free energy adds to each method's energy the zero-point and thermal terms of a rigid rotor and harmonic oscillator, with Grimme's free-rotor entropy for soft modes, at 1 mol/L. Each state is the lowest arrangement that was found for it, with no symmetry number or entropy of conformers, so values are for one bond. Changes of conformer and of hydrogen bonds, the moves of protons away from an intermediate's centre or within the reactants' and products' complexes, and a metal's uptake of water are all taken to be fast.", "barriers_and_rates": "The barrier is the largest rise in free energy along the path, from the separate reactants, their complex, or any intermediate that is reached before that rise's top. B3LYP-D4, with estimated thermal terms, judges which minima off the path are so reached. But where such a minimum seemed deep enough to raise the barrier, and its way in lay within about 30 kJ/mol of that top, ωB97M-V at 25 °C settles it for all methods. Every method's barrier is along the path that is lowest by ωB97M-V, which needn't be its own lowest. Rates are Eyring's, with no tunnelling or recrossing. The continuum is that of pure water at 25 °C at every temperature, which is a rough stand-in for a hot or concentrated bath, and its own entropy is counted in the energy. Bringing molecules together costs a gas's entropy here, so a barrier from the separate reactants probably grows too fast with temperature, by roughly 15 kJ/mol in 100 K, and these rates give no reliable activation energy."}, "known_errors": "These calculations missed their check against measurements, in every method. On 31 measured rates of molecules in water, ωB97M-V's barriers are 13 kJ/mol (17%) off on average, which is over a hundredfold in rate. It orders 49 of 53 clearly different pairs of molecules' rates rightly, but its differences are about as far off as the measured ones are large. Against 19 etch rates of Si, Ge and their compounds, each taken as one site's barrier, it's 27 kJ/mol (30%) off, and orders only 16 of 21 clear pairs rightly, so it doesn't predict selectivities. Its 22 activation energies are 30 kJ/mol (51%) too low on average. No molecule tested an oxidation, fluoride's attack on Si, or any bond of Si or Ge but Si–O, and nothing tested HfO₂, ZrO₂, a low-k film or any III–V compound but AlN. For Si–O bonds, ωB97M-V's barriers are 13 kJ/mol (19%) too high on average for four methylsiloxanes with H₃O⁺ and OH⁻, but 30 (30%) too low against six etch rates of silica. Water's own path also runs in such a bath, so a barrier above water's doesn't mean that this etchant slows the step. In our own tests, three new searches in place of the one, with an earlier and less thorough way of following them up, moved 102 barriers by 4 kJ/mol (6%) on average, 13 of them by over 10, and by at most 26. Converging and vibrating the structures again in a triple-zeta basis on every atom moved 21 smaller cases' barriers by 1.2 kJ/mol (1.4%) on average, and by at most 4. The forces leave out the grid's response. Adding it, on a finer grid, moved 34 structures' free energies by 0.3 kJ/mol on average (0.4% of a typical barrier), and by at most 3.", "separate_reactants": {"about": "The zero of every level is the cluster alone at 1 mol/L, and the etchant together with its waters at 1 mol/L, each in the continuum.", "cluster": {"centre": "Si2", "centre's_charge": 1.86, "centre's_neighbours": [{"atoms": "Si2–O5", "group": "OH, which leaves", "length_ang": 1.651, "bond_order": 0.75, "charge": -0.92, "hydrogen_bonds_accepted": 0}, {"atoms": "Si2–C1", "group": "CH₃", "length_ang": 1.842, "bond_order": 0.79, "charge": -0.95, "angle_from_the_leaving_atom": 106}, {"atoms": "Si2–O3", "group": "OH", "length_ang": 1.65, "bond_order": 0.74, "charge": -0.92, "hydrogen_bonds_accepted": 0, "angle_from_the_leaving_atom": 111}, {"atoms": "Si2–O4", "group": "OH", "length_ang": 1.65, "bond_order": 0.74, "charge": -0.92, "hydrogen_bonds_accepted": 0, "angle_from_the_leaving_atom": 111}], "highest_filled_eV": -11.13, "lowest_empty_eV": 0.699}, "etchant_with_its_waters": {"molecules": "OH⁻ + 3 H₂O", "highest_filled_eV": -9.85}}, "mechanism": "associative: the centre takes a new group, and the bond breaks afterwards", "lowest_path_found": [{"point": "the reactants' complex", "molecules": "SiCH₅O₃⁻ + 4 H₂O", "free_energy_at_25_C_kJ_per_mol": {"ωB97M-V": 0.9, "PBE0-D3(BJ)": 0.9, "r²SCAN-D4": -4.9, "LC-ωPBE-D3(BJ)": 8.5, "CCSD(T)": 1.3, "ωB97M-V in C-PCM": -2.6}, "energy_without_thermal_terms_by_ωB97M-V_kJ_per_mol": -78.7, "centre": "Si2", "centre's_charge": 1.77, "centre's_neighbours": [{"atoms": "Si2–O5", "group": "O, which leaves", "length_ang": 1.604, "bond_order": 0.94, "charge": -1.09, "hydrogen_bonds_accepted": 2}, {"atoms": "Si2–C1", "group": "CH₃", "length_ang": 1.858, "bond_order": 0.77, "charge": -0.94, "angle_from_the_leaving_atom": 115}, {"atoms": "Si2–O3", "group": "OH", "length_ang": 1.678, "bond_order": 0.7, "charge": -0.95, "hydrogen_bonds_accepted": 0, "angle_from_the_leaving_atom": 111}, {"atoms": "Si2–O4", "group": "OH", "length_ang": 1.676, "bond_order": 0.7, "charge": -0.96, "hydrogen_bonds_accepted": 0, "angle_from_the_leaving_atom": 111}]}, {"point": "saddle 1", "what": "Between the two ends of its descents, Si2–O7 forms.", "unstable_mode_per_cm": "167i", "that_mode_mostly_changes": ["Si2–O7"], "free_energy_at_25_C_kJ_per_mol": {"ωB97M-V": 47.7, "PBE0-D3(BJ)": 53.8, "r²SCAN-D4": 46.0, "LC-ωPBE-D3(BJ)": 56.0, "CCSD(T)": 51.1, "ωB97M-V in C-PCM": 47.5}, "energy_without_thermal_terms_by_ωB97M-V_kJ_per_mol": -26.5, "centre": "Si2", "centre's_charge": 1.8, "centre's_neighbours": [{"atoms": "Si2–O5", "group": "OH, which leaves", "length_ang": 1.672, "bond_order": 0.71, "charge": -0.93, "hydrogen_bonds_accepted": 0}, {"atoms": "Si2–C1", "group": "CH₃", "length_ang": 1.862, "bond_order": 0.78, "charge": -0.93, "angle_from_the_leaving_atom": 119}, {"atoms": "Si2–O3", "group": "OH", "length_ang": 1.668, "bond_order": 0.72, "charge": -0.92, "hydrogen_bonds_accepted": 0, "angle_from_the_leaving_atom": 115}, {"atoms": "Si2–O4", "group": "OH", "length_ang": 1.694, "bond_order": 0.67, "charge": -0.94, "hydrogen_bonds_accepted": 0, "angle_from_the_leaving_atom": 99}, {"atoms": "Si2–O7", "group": "OH", "length_ang": 2.386, "bond_order": 0.2, "charge": -0.91, "hydrogen_bonds_accepted": 2, "angle_from_the_leaving_atom": 80}]}, {"point": "intermediate 1", "what": "an adduct", "molecules": "SiCH₇O₄⁻ + 3 H₂O", "free_energy_at_25_C_kJ_per_mol": {"ωB97M-V": 35.8, "PBE0-D3(BJ)": 43.0, "r²SCAN-D4": 37.1, "LC-ωPBE-D3(BJ)": 44.4, "CCSD(T)": 35.9, "ωB97M-V in C-PCM": 34.5}, "energy_without_thermal_terms_by_ωB97M-V_kJ_per_mol": -47.7, "centre": "Si2", "centre's_charge": 1.77, "centre's_neighbours": [{"atoms": "Si2–O5", "group": "OH, which leaves", "length_ang": 1.717, "bond_order": 0.65, "charge": -0.89, "hydrogen_bonds_accepted": 1}, {"atoms": "Si2–C1", "group": "CH₃", "length_ang": 1.885, "bond_order": 0.75, "charge": -0.92, "angle_from_the_leaving_atom": 123}, {"atoms": "Si2–O3", "group": "OH", "length_ang": 1.819, "bond_order": 0.51, "charge": -0.91, "hydrogen_bonds_accepted": 1, "angle_from_the_leaving_atom": 86}, {"atoms": "Si2–O4", "group": "OH", "length_ang": 1.72, "bond_order": 0.64, "charge": -0.9, "hydrogen_bonds_accepted": 1, "angle_from_the_leaving_atom": 119}, {"atoms": "Si2–O6", "group": "OH", "length_ang": 1.783, "bond_order": 0.57, "charge": -0.97, "hydrogen_bonds_accepted": 0, "angle_from_the_leaving_atom": 89}]}, {"point": "saddle 2", "what": "Between the two ends of its descents, Si2–O5 breaks.", "unstable_mode_per_cm": "168i", "that_mode_mostly_changes": ["Si2–O5"], "free_energy_at_25_C_kJ_per_mol": {"ωB97M-V": 48.5, "PBE0-D3(BJ)": 54.5, "r²SCAN-D4": 46.0, "LC-ωPBE-D3(BJ)": 57.7, "CCSD(T)": 52.3, "ωB97M-V in C-PCM": 46.4}, "energy_without_thermal_terms_by_ωB97M-V_kJ_per_mol": -26.2, "centre": "Si2", "centre's_charge": 1.8, "centre's_neighbours": [{"atoms": "Si2–O5", "group": "OH, which leaves", "length_ang": 2.386, "bond_order": 0.2, "charge": -0.9, "hydrogen_bonds_accepted": 2}, {"atoms": "Si2–C1", "group": "CH₃", "length_ang": 1.863, "bond_order": 0.78, "charge": -0.93, "angle_from_the_leaving_atom": 83}, {"atoms": "Si2–O3", "group": "OH", "length_ang": 1.673, "bond_order": 0.71, "charge": -0.93, "hydrogen_bonds_accepted": 0, "angle_from_the_leaving_atom": 79}, {"atoms": "Si2–O4", "group": "OH", "length_ang": 1.696, "bond_order": 0.66, "charge": -0.95, "hydrogen_bonds_accepted": 0, "angle_from_the_leaving_atom": 177}, {"atoms": "Si2–O6", "group": "OH", "length_ang": 1.664, "bond_order": 0.73, "charge": -0.92, "hydrogen_bonds_accepted": 0, "angle_from_the_leaving_atom": 82}], "other_imaginary_modes_counted_as_real_per_cm": ["35i"]}, {"point": "the products' complex", "molecules": "SiCH₅O₃⁻ + 4 H₂O", "free_energy_at_25_C_kJ_per_mol": {"ωB97M-V": 0.7, "PBE0-D3(BJ)": 0.6, "r²SCAN-D4": -5.2, "LC-ωPBE-D3(BJ)": 8.2, "CCSD(T)": 1.1, "ωB97M-V in C-PCM": -3.1}, "energy_without_thermal_terms_by_ωB97M-V_kJ_per_mol": -78.4, "centre": "Si2", "centre's_charge": 1.77, "centre's_neighbours": [{"atoms": "Si2–O5", "group": "OH₂, which leaves", "length_ang": 3.637, "bond_order": 0, "charge": -0.82, "hydrogen_bonds_accepted": 1}, {"atoms": "Si2–C1", "group": "CH₃", "length_ang": 1.858, "bond_order": 0.77, "charge": -0.94}, {"atoms": "Si2–O3", "group": "OH", "length_ang": 1.676, "bond_order": 0.7, "charge": -0.96, "hydrogen_bonds_accepted": 0}, {"atoms": "Si2–O4", "group": "OH", "length_ang": 1.678, "bond_order": 0.7, "charge": -0.95, "hydrogen_bonds_accepted": 0}, {"atoms": "Si2–O6", "group": "O", "length_ang": 1.603, "bond_order": 0.94, "charge": -1.09, "hydrogen_bonds_accepted": 2}]}], "barrier": {"at_25_C_kJ_per_mol": {"ωB97M-V": 48.5, "PBE0-D3(BJ)": 54.5, "r²SCAN-D4": 50.9, "LC-ωPBE-D3(BJ)": 57.7, "CCSD(T)": 52.3, "ωB97M-V in C-PCM": 50.2}, "range_over_the_methods_kJ_per_mol": 9.2, "that_range_as_percent_of_ωB97M-V's_barrier": 19, "by_ωB97M-V_it_runs": "from the separate reactants to saddle 2", "its_parts_by_ωB97M-V_kJ_per_mol": {"energy_in_a_vacuum": -97.8, "the_continuum": 71.7, "zero_point_energy": 17.2, "thermal_enthalpy": -4.8, "minus_T_times_entropy": 62.4}, "the_same_rise_by_the_structures'_B3LYP-D4_kJ_per_mol": 59.1}, "rates": [{"celsius": 25, "barrier_by_ωB97M-V_kJ_per_mol": 48.5, "log10_of_the_rate_per_second_with_1_mol_per_L_of_etchant": {"ωB97M-V": 4.3, "PBE0-D3(BJ)": 3.3, "r²SCAN-D4": 3.9, "LC-ωPBE-D3(BJ)": 2.7, "CCSD(T)": 3.6, "ωB97M-V in C-PCM": 4.0}, "log10_of_the_dilute_rate_constant_from_the_separate_reactants_by_ωB97M-V_L_per_mol_s": 4.3}, {"celsius": 80, "barrier_by_ωB97M-V_kJ_per_mol": 59.9, "log10_of_the_rate_per_second_with_1_mol_per_L_of_etchant": {"ωB97M-V": 4.0, "PBE0-D3(BJ)": 3.1, "r²SCAN-D4": 4.4, "LC-ωPBE-D3(BJ)": 2.7, "CCSD(T)": 3.5, "ωB97M-V in C-PCM": 4.2}}], "starts_in_the_search": 10030, "series": ["Si–OH, with OH or CH₃ on the centre, in which what changes is the number of CH₃ groups on the centre", "Si(CH₃)(OH)₂–OH with each etchant"], "structures_ang": {"the separate cluster": ["C -1.303 -0.130 0.599", "Si 0.368 -0.042 -0.171", "O 1.531 -0.867 0.659", "O 0.465 -0.794 -1.636", "O 0.737 1.563 -0.290", "H -1.301 0.343 1.595", "H -1.620 -1.178 0.714", "H -2.048 0.391 -0.025", "H 1.711 -0.606 1.575", "H -0.128 -0.497 -2.342", "H 1.587 1.818 -0.679"], "the reactants' complex": ["C -1.825 -0.054 -2.680", "Si -0.642 -0.122 -1.249", "O 0.566 0.982 -1.619", "O 0.046 -1.650 -1.302", "O -1.286 0.177 0.189", "O -0.846 -1.588 2.069", "O -0.085 1.818 1.801", "O 2.219 0.959 0.692", "O 1.696 -1.800 0.991", "H -2.634 -0.791 -2.554", "H -1.317 -0.266 -3.635", "H -2.287 0.944 -2.756", "H -1.062 -0.908 1.347", "H -0.596 1.224 1.148", "H -0.914 -1.102 2.904", "H 3.018 1.459 0.918", "H 1.255 1.073 -0.927", "H 0.862 -1.763 1.518", "H 1.475 1.376 1.204", "H 1.996 -0.865 0.949", "H 0.674 -1.828 -0.566", "H -0.313 2.727 1.556"], "saddle 1": ["C -1.971 1.285 0.781", "Si -1.508 0.095 -0.574", "O -0.152 0.406 -1.494", "O -2.683 0.490 -1.728", "O -1.876 -1.525 -0.386", "O 1.825 1.448 1.156", "O 0.198 -0.553 0.963", "O 1.808 -2.259 -0.139", "O 3.276 0.052 -0.807", "H -2.178 0.751 1.721", "H -2.865 1.867 0.509", "H -1.147 1.987 0.978", "H 0.688 0.207 -1.057", "H -2.630 -0.007 -2.558", "H -1.230 -1.942 0.205", "H 1.146 0.683 1.126", "H 2.831 -0.813 -0.660", "H -0.178 -0.747 1.833", "H 1.344 2.223 0.829", "H 1.321 -2.641 -0.884", "H 1.139 -1.649 0.331", "H 2.843 0.640 -0.148"], "intermediate 1": ["C -1.019 -0.619 -2.640", "Si -0.387 -0.549 -0.865", "O -0.243 1.264 -0.896", "O 1.314 -0.635 -0.617", "O -1.414 -0.333 0.493", "O -0.561 -2.312 -0.659", "O 0.497 2.691 1.226", "O -0.076 -1.049 2.856", "O 2.084 0.465 1.808", "H -2.070 -0.283 -2.663", "H -0.982 -1.630 -3.074", "H -0.457 0.063 -3.298", "H 0.290 1.582 -1.638", "H 1.607 -1.558 -0.592", "H -1.572 0.602 0.688", "H -0.507 -2.594 0.266", "H -0.283 2.774 1.794", "H 0.184 2.171 0.427", "H -0.643 -0.872 2.072", "H 0.745 -0.556 2.634", "H 1.898 0.059 0.928", "H 1.596 1.318 1.754"], "saddle 2": ["C 2.174 1.120 -0.072", "Si 0.408 1.478 0.399", "O -0.056 1.331 1.999", "O 0.424 3.172 0.305", "O 0.299 -0.896 0.614", "O -0.793 1.189 -0.716", "O 0.544 -1.917 -1.740", "O -2.070 -1.763 1.168", "O -2.209 -1.404 -1.614", "H 2.214 0.482 -0.969", "H 2.726 2.050 -0.283", "H 2.698 0.584 0.734", "H -0.184 0.394 2.216", "H -0.419 3.603 0.510", "H 1.033 -1.202 1.165", "H -1.084 0.272 -0.848", "H 0.513 -1.506 -0.801", "H 1.006 -1.264 -2.286", "H -2.526 -1.052 1.643", "H -1.115 -1.424 1.031", "H -1.280 -1.663 -1.805", "H -2.303 -1.582 -0.650"], "the products' complex": ["C -2.436 -1.950 0.867", "Si -1.108 -0.847 0.178", "O -1.857 0.079 -1.001", "O -0.037 -1.877 -0.602", "O 0.144 1.875 -1.883", "O -0.354 0.074 1.252", "O -0.224 2.635 0.754", "O 2.237 0.168 1.235", "O 2.058 -0.152 -1.439", "H -2.911 -2.553 0.076", "H -2.018 -2.642 1.617", "H -3.222 -1.354 1.359", "H -1.261 0.740 -1.420", "H 0.743 -1.428 -0.990", "H 0.102 2.277 -0.982", "H 0.881 1.228 -1.823", "H 0.561 2.955 1.222", "H -0.292 1.650 0.990", "H 2.586 -0.616 1.683", "H 1.222 0.085 1.291", "H 2.889 -0.326 -1.905", "H 2.296 -0.021 -0.482"]}, "run_times": ["search by a learned potential (OrbMol-v2) plus a model of solvation, 3 runs (11 to 22 atoms): 84 to 1,460 s each on 16 vCPUs (AMD EPYC).", "convergence of saddles, with the descents to their ends, by B3LYP-D4 in C-PCM water, in PySCF, 2 runs (22 atoms): 426 to 502 s each on 8 vCPUs (AMD EPYC, Intel Xeon).", "relaxation of the lowest candidates by B3LYP-D4 in C-PCM water, in PySCF, 3 runs (22 atoms): 227 to 285 s each on 8 vCPUs (AMD EPYC, Intel Xeon).", "vibrations by B3LYP-D4 in C-PCM water, in PySCF, 5 runs (22 atoms): 425 to 979 s each on 16 vCPUs (AMD EPYC, Intel Xeon).", "relaxation of the lowest candidates by B3LYP-D4 in C-PCM water, in PySCF, 3 runs (3 to 11 atoms): 17 to 108 s each on 4 vCPUs (AMD EPYC).", "vibrations by B3LYP-D4 in C-PCM water, in PySCF, 3 runs (3 to 11 atoms): 7 to 157 s each on 4 vCPUs (AMD EPYC).", "search by a learned potential (OrbMol-v2) plus a model of solvation (3 atoms): 10 s on 4 vCPUs (AMD EPYC).", "def2-TZVPD single points in PySCF, in four functionals in SMD water, and in ωB97M-V also in C-PCM and a vacuum, 8 runs (3 to 22 atoms): 18 to 1,121 s each on 4 vCPUs (AMD EPYC, Intel Xeon)."]}